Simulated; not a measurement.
{"material": "Pnma YScO₃(001) on P-4m2 AlInP₂(100) [zincblende (110)]", "family": "junctions of semiconductors and insulators", "design": {"substrate": "AlInP2", "film": "YScO3", "fit": 1}, "method": "One abrupt interface between two stoichiometric slabs in vacuum, at 0 K, with the film strained to the substrate. Indices are on the axes of each space group's standard setting. Each crystal was relaxed beforehand in r²SCAN+rVV10 in VASP. The learned potential PET-MAD ranked its faces and endings, and with D3 chose the arrangement, and but for magnetic metals and some other magnets set the film's thinning and inner displacements and each slab's far face, which DFT holds as they are. r²SCAN+rVV10 in our DFT code (PAW, 480 eV, dipole correction) relaxed up to 6 Å on each side of the interface, and the same atoms of each slab alone, for up to three pairs of endings. The values are those of the pair with the highest work of separation less the cost of its two cuts, which is the potential's less what the bare slabs gain in DFT. Band edges are those of the unstrained bulk crystals in HSE06, plus any spin–orbit shift from r²SCAN in VASP, lined up by the atoms' potentials in each slab's middle, and followed to the interface along any field there.", "check_against_measurements": {"summary": "The valence offsets were compared with published measurements on 103 pairs, whatever face was measured, and the conduction offsets on 40, many of them derived from measured gaps. They were 0.91 and 0.93 eV off (root mean square). Half of the valence offsets were within 0.38 eV, but 19 missed by over 1 eV, and the worst by 3.9 eV. Sorted afterwards, those with a face that is said to be made neutral by a partly filled plane, or with a warning of a field, did no better than predicting no change, and those with a gap of over 6 eV were about 1.2 eV off. The work and the dipole are unchecked. About a fifth of the library was added after this comparison: most of its magnets, ordered alloys and semimetals, every crystal of over 24 atoms, and those with Pr, Nd or a noble gas.", "properties": {"valence offset": {"bar": "missed, with a mean error in a change of 0.92 eV, against a bar of 0.35 and 1.76 for predicting no change", "least_change_taken_as_resolved": "0.95 eV"}, "conduction offset": {"bar": "missed, with a mean error in a change of 0.70 eV, against a bar of 0.35 and 1.42 for predicting no change", "least_change_taken_as_resolved": "0.95 eV"}}}, "warnings": ["Under this face, AlInP₂'s ordered cell has planes with unlike shares of In and Al, where a random alloy's are alike. So its bare levels and the values belong to this ordering and ending, and needn't be the alloy's.", "AlInP₂ is a small ordered cell, which stands for a crystal whose mixed atoms are usually disordered. Its gap and band edges may differ from a random one's by a few tenths of an eV.", "Nothing tests how far the two crystals would react in time, or whether this interface could be grown. Other faces, endings or oxygen contents can give very different values."], "substrate": {"formula": "AlInP2", "space_group": "P-4m2", "lattice_lengths_A": [4.0, 4.0, 5.688], "face": "(100)", "cells_in_the_ending": 1, "outer_planes_before_relaxing": "AlP, InP at 2.0 Å", "on_the_relaxed_bare_face": "each element's outermost atom lies at a depth of 0.0 Å for P, 0.7 Å for Al and 2.1 Å for In", "hse06_gap_eV": 2.19, "r2scan_rvv10_gap_without_spin_orbit_coupling_eV": 1.84, "spin_orbit_coupling_included": true, "bare_ionisation_energy_eV": 5.96, "bare_electron_affinity_eV": 3.77}, "film": {"formula": "YScO3", "space_group": "Pnma", "lattice_lengths_A": [5.715, 7.888, 5.417], "face": "(001)", "cells_in_the_ending": 1, "outer_planes_before_relaxing": "O₂, O at 0.3 Å, Y₂Sc₂ at 1.0 Å, O at 1.7 Å", "on_the_relaxed_bare_face": "each element's outermost atom lies at a depth of 0.0 Å for O, 0.7 Å for Y and 0.8 Å for Sc", "note": "The lattice lengths are the unstrained crystal's, and the bare levels the strained film's.", "hse06_gap_eV": 6.3, "r2scan_rvv10_gap_without_spin_orbit_coupling_eV": 5.03, "spin_orbit_coupling_included": true, "bare_ionisation_energy_eV": 6.72, "bare_electron_affinity_eV": 0.42}, "fit": "1 cell of YScO₃(001) on 2 of AlInP₂(100), with [100] along [001], in 45.5 Å² and 110 atoms; the film is strained by +1.4% and −0.5% in the plane and −0.2% along its normal", "values": {"valence_offset_eV": -2.32, "conduction_offset_eV": 1.8, "work_of_separation_J_per_m2": 2.09, "shortest_distance_across_A": 1.79, "interface_dipole_eV": -1.56, "alignment": "straddling (type I), with the lower conduction edge in AlInP₂ and the higher valence edge in AlInP₂"}, "standard_errors": {}, "definitions": {"valence_offset_eV": "The film's valence edge less the substrate's.", "conduction_offset_eV": "The film's conduction edge less the substrate's.", "work_of_separation_J_per_m2": "The energy to part the interface into two relaxed slabs, with the film still strained.", "shortest_distance_across_A": "The shortest distance between an atom of the substrate and one of the film.", "interface_dipole_eV": "How far joining raises the film's levels against the substrate's, from where a common vacuum level puts them."}, "search": ["the learned potential PET-MAD, with D3's dispersion, relaxed 32 placings of 2 pairs of endings, and has a work of separation of 2.14 J/m² for this one", "AlInP₂ ends, before relaxing and in one cell of its face, in AlP, InP at 2.0 Å", "YScO₃ ends, before relaxing and in one cell of its face, in O₂, O at 0.3 Å, Y₂Sc₂ at 1.0 Å, O at 1.7 Å", "AlInP₂'s indices are on its ordered cell's axes, and its (100) is the (110) face of its parent zincblende"], "other_endings": ["in the same DFT with AlInP₂ ending in InP, AlP at 2.0 Å, which ranks 0.64 J/m² behind: valence offset −1.82 eV, conduction offset +2.30 eV, dipole −0.87 eV and work of separation 1.46 J/m², with a bare ionisation energy of 5.78 eV for AlInP₂ and O–In nearest across (its joined cell's furthest atom, of O, moved 0.61 Å)"], "bonding": "shortest distance across 1.79 Å (O–Al, the film's atom first); contacts within 1.17 times their covalent radii and 0.7 Å of both atoms' shortest: O–Al 4.4 per nm² at 1.79 Å, Y–P 4.4 per nm² at 2.75–2.77 Å", "structure": {"cell_A": [[0.0, 5.688, 0.0], [-7.999, 0.0, 0.0], [0.0, 0.0, 51.2]], "symbols": "In P Al P In P Al P In P Al P In P Al P In P Al P In P Al P In P Al P In P Al P In P Al P In P Al P O O O Y Sc Sc Y O O O O O O Y Sc Sc Y O O O O O O Y Sc Sc Y O O O O O O Y Sc Sc Y O O O O O O Y Sc Sc Y O O O O O O Y Sc Sc Y O O O O O O Y Sc Sc Y O O O", "substrate_atoms": 40, "positions_from_the_learned_potential_A": [[-4.01, 5.27, 7.37], [-2.0, 3.94, 6.79], [-2.0, 2.82, 8.88], [-4.0, 1.53, 8.93], [-4.0, 5.67, 10.97], [-2.0, 4.11, 10.92], [-2.0, 2.84, 12.94], [-4.0, 1.55, 12.94], [-4.0, 0.0, 14.94], [-2.0, 4.14, 14.94], [-2.0, 2.84, 16.93], [-4.0, 1.55, 16.93], [-4.0, 0.0, 18.93], [-2.0, 4.14, 18.93], [-2.02, 2.84, 20.93], [-4.0, 1.52, 20.96], [-4.0, 0.01, 23.03], [-2.0, 4.15, 22.9], [-1.9, 2.8, 24.84], [-4.0, 1.63, 24.98], [-0.01, 5.27, 7.37], [-6.0, 3.94, 6.79], [-6.0, 2.82, 8.88], [-0.0, 1.53, 8.93], [-8.0, 5.67, 10.97], [-6.0, 4.11, 10.92], [-6.0, 2.84, 12.94], [0.0, 1.55, 12.94], [0.0, 0.0, 14.94], [-6.0, 4.14, 14.94], [-6.0, 2.84, 16.93], [0.0, 1.55, 16.93], [0.0, 0.0, 18.93], [-6.0, 4.14, 18.93], [-5.98, 2.84, 20.93], [-8.0, 1.58, 20.9], [-0.0, 5.65, 22.84], [-6.0, 4.15, 22.9], [-6.1, 2.8, 24.84], [-8.0, 1.32, 24.92], [-2.18, 1.83, 44.41], [-5.8, 1.83, 44.41], [-7.99, 0.07, 44.14], [-3.99, 2.79, 43.69], [-6.04, 5.65, 43.63], [-1.94, 5.65, 43.64], [-7.99, 2.33, 43.61], [-3.99, 5.08, 43.35], [-1.43, 3.8, 42.56], [-6.55, 3.8, 42.56], [-1.54, 0.84, 41.89], [-6.46, 0.85, 41.89], [-3.99, 2.27, 41.61], [-8.0, 5.09, 41.11], [-6.01, 2.64, 40.93], [-1.97, 2.64, 40.94], [-3.99, 0.12, 40.82], [-7.99, 2.93, 40.24], [-2.58, 4.33, 39.9], [-5.4, 4.33, 39.89], [-2.54, 1.49, 39.28], [-5.44, 1.49, 39.28], [-7.99, 0.07, 38.95], [-3.99, 2.95, 38.36], [-5.99, 5.44, 38.25], [-1.99, 5.44, 38.25], [-8.0, 2.25, 38.14], [-3.99, 5.11, 37.55], [-1.45, 3.7, 37.22], [-6.55, 3.7, 37.22], [-1.45, 0.86, 36.58], [-6.55, 0.86, 36.58], [-3.99, 2.27, 36.25], [-8.0, 5.09, 35.66], [-5.99, 2.6, 35.55], [-1.99, 2.6, 35.55], [-3.99, 0.1, 35.44], [-7.99, 2.92, 34.85], [-2.54, 4.33, 34.52], [-5.44, 4.34, 34.52], [-2.54, 1.49, 33.88], [-5.44, 1.49, 33.88], [-7.99, 0.07, 33.54], [-3.99, 2.95, 32.96], [-5.99, 5.44, 32.85], [-1.99, 5.44, 32.85], [-8.0, 2.25, 32.73], [-3.99, 5.11, 32.15], [-1.45, 3.7, 31.82], [-6.55, 3.7, 31.82], [-1.44, 0.88, 31.19], [-6.56, 0.88, 31.2], [-3.99, 2.26, 30.77], [-7.99, 5.09, 30.24], [-5.99, 2.59, 30.18], [-1.99, 2.59, 30.18], [-3.99, 0.06, 29.98], [-8.0, 2.89, 29.55], [-2.31, 4.44, 29.22], [-5.68, 4.44, 29.23], [-2.45, 1.52, 28.4], [-5.54, 1.52, 28.41], [-7.99, 0.09, 28.04], [-4.0, 2.83, 27.44], [-5.97, 5.38, 27.47], [-2.01, 5.38, 27.46], [-8.0, 2.36, 27.49], [-3.99, 5.02, 27.26], [-1.7, 3.56, 26.46], [-6.29, 3.56, 26.46]], "relaxed_positions_A": [[-4.01, 5.27, 7.37], [-2.0, 3.94, 6.79], [-2.0, 2.82, 8.88], [-4.0, 1.53, 8.93], [-4.0, 5.67, 10.97], [-2.0, 4.11, 10.92], [-2.0, 2.84, 12.94], [-4.0, 1.55, 12.94], [-4.0, 0.0, 14.94], [-2.0, 4.14, 14.94], [-2.0, 2.84, 16.93], [-4.0, 1.55, 16.93], [-4.0, 0.0, 18.93], [-2.0, 4.14, 18.93], [-2.02, 2.84, 20.93], [-4.0, 1.51, 20.97], [-4.0, 0.01, 23.02], [-2.0, 4.14, 22.92], [-1.9, 2.79, 24.87], [-4.0, 1.6, 25.01], [-0.01, 5.27, 7.37], [-6.0, 3.94, 6.79], [-6.0, 2.82, 8.88], [-0.0, 1.53, 8.93], [-8.0, 5.67, 10.97], [-6.0, 4.11, 10.92], [-6.0, 2.84, 12.94], [0.0, 1.55, 12.94], [0.0, 0.0, 14.94], [-6.0, 4.14, 14.94], [-6.0, 2.84, 16.93], [0.0, 1.55, 16.93], [0.0, 0.0, 18.93], [-6.0, 4.14, 18.93], [-5.98, 2.84, 20.93], [-8.0, 1.57, 20.92], [0.0, 5.64, 22.85], [-5.99, 4.14, 22.92], [-6.1, 2.79, 24.87], [-8.0, 1.31, 24.96], [-2.18, 1.84, 44.43], [-5.8, 1.84, 44.43], [-7.99, 0.08, 44.16], [-3.99, 2.8, 43.71], [-6.04, 5.66, 43.65], [-1.94, 5.66, 43.66], [-7.99, 2.34, 43.63], [-3.99, 5.09, 43.37], [-1.43, 3.81, 42.58], [-6.56, 3.81, 42.58], [-1.54, 0.86, 41.91], [-6.46, 0.86, 41.91], [-3.99, 2.28, 41.63], [-8.0, 5.1, 41.13], [-6.01, 2.65, 40.95], [-1.97, 2.65, 40.96], [-3.99, 0.13, 40.84], [-7.99, 2.94, 40.26], [-2.58, 4.34, 39.91], [-5.4, 4.34, 39.91], [-2.54, 1.5, 39.3], [-5.44, 1.5, 39.3], [-7.99, 0.08, 38.96], [-3.99, 2.96, 38.38], [-5.99, 5.45, 38.27], [-1.99, 5.45, 38.27], [-8.0, 2.26, 38.15], [-3.99, 5.12, 37.57], [-1.45, 3.71, 37.24], [-6.55, 3.71, 37.24], [-1.45, 0.87, 36.59], [-6.55, 0.87, 36.6], [-4.0, 2.28, 36.26], [-8.0, 5.1, 35.68], [-5.99, 2.61, 35.57], [-1.99, 2.61, 35.57], [-3.99, 0.11, 35.45], [-7.99, 2.93, 34.87], [-2.54, 4.34, 34.54], [-5.44, 4.35, 34.54], [-2.54, 1.5, 33.89], [-5.44, 1.5, 33.89], [-7.99, 0.08, 33.56], [-3.99, 2.96, 32.98], [-5.99, 5.45, 32.86], [-1.99, 5.45, 32.86], [-8.0, 2.26, 32.75], [-3.99, 5.12, 32.17], [-1.45, 3.71, 31.84], [-6.55, 3.71, 31.84], [-1.43, 0.9, 31.23], [-6.56, 0.9, 31.23], [-4.0, 2.28, 30.79], [-7.99, 5.1, 30.25], [-6.0, 2.6, 30.2], [-2.0, 2.6, 30.2], [-3.99, 0.07, 29.97], [-8.0, 2.89, 29.57], [-2.27, 4.46, 29.26], [-5.72, 4.46, 29.27], [-2.44, 1.54, 28.42], [-5.55, 1.54, 28.42], [-8.0, 0.1, 28.06], [-4.0, 2.85, 27.46], [-5.98, 5.39, 27.47], [-2.01, 5.39, 27.47], [-8.0, 2.37, 27.52], [-4.0, 5.04, 27.37], [-1.73, 3.57, 26.47], [-6.26, 3.57, 26.47]], "largest_force_eV_per_A": 0.055}, "run_times": ["structure search with the learned potential PET-MAD and D3 (110 atoms): 245 s on 16 vCPUs (Intel Xeon).", "r²SCAN+rVV10 potentials and edges of a bulk crystal in our DFT code, 2 runs (4 to 20 atoms): 5 to 13 s each on 16 vCPUs (AMD EPYC).", "HSE06 band edges of a bulk crystal in our DFT code (4 atoms): 7 s on 16 vCPUs (AMD EPYC).", "HSE06 band edges of a bulk crystal in our DFT code (20 atoms): 14 s on 60 vCPUs (AMD EPYC).", "r²SCAN+rVV10 relaxation of a slab in our DFT code, 5 runs (40 to 110 atoms): 35 to 382 s each on 16 vCPUs (AMD EPYC, Intel Xeon).", "r²SCAN+rVV10 single point of a slab in our DFT code, 5 runs (40 to 110 atoms): 16 to 374 s each on 16 vCPUs (AMD EPYC, Intel Xeon)."]}